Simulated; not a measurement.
{"material": "P-6m2 TaN(10-11) on R3m MoS₂(0001)", "family": "metals on semiconductors and insulators", "design": {"substrate": "MoS2 R3m", "film": "TaN P-6m2", "fit": 1}, "method": "One abrupt interface between two stoichiometric slabs in vacuum, at 0 K, with the film strained to the substrate. Indices are on the axes of each space group's standard setting. Each crystal was relaxed beforehand in r²SCAN+rVV10 in VASP. The learned potential PET-MAD ranked its faces and endings, and with D3 chose the arrangement, and but for magnetic metals and some other magnets set the film's thinning and inner displacements and each slab's far face, which DFT holds as they are. r²SCAN+rVV10 in our DFT code (PAW, 480 eV, dipole correction) relaxed up to 6 Å on each side of the interface, and the same atoms of each slab alone, for up to three pairs of endings. The values are those of the pair with the highest work of separation less the cost of its two cuts, which is the potential's less what the bare slabs gain in DFT. Band edges are those of the unstrained bulk crystals in HSE06, plus any spin–orbit shift from r²SCAN in VASP, lined up by the atoms' potentials in each slab's middle, and followed to the interface along any field there.", "check_against_measurements": {"summary": "The barriers were compared with published measurements on 249 pairs, whatever face was measured and with a pair's two barriers related by its measured gap, and were 0.45 eV off for electrons and 0.53 for holes (root mean square), with the largest misses on wide gaps. Their differences between two substrates under one metal beat predicting none, though for electrons only narrowly without the gaps of over 5 eV, but those between two metals on one substrate didn't: they were 0.44 eV off against 0.38, though 70% of those measured at 0.2 eV or more had the right sign. The works were compared with those of 62 pairs, mostly from liquid drops on ceramics or glass and then raised by 28% (the median by which the solid metals' calculated surface energies exceed their liquids' measured surface tensions), and were 0.76 J/m² too high on average, most of all on nitrides, SiC and diamond, and their differences were worse than predicting none (1.04 against 0.54 J/m²). The dipole is unchecked. Where two metals' barriers were calculated to differ by 0.65 eV or more, the measured difference was typically a third of that, so a ranking of metals is the calculation's, and may not hold in real contacts. The 25 electron barriers that were calculated at 0.6 eV or less, with 1.5 eV or more for holes, were 0.5 eV too low on average. About a fifth of the library was added after this comparison: most of its magnets, ordered alloys and semimetals, every crystal of over 24 atoms, and those with Pr, Nd or a noble gas. Eleven electron barriers with those metals, seven of them Cr's, were then 0.77 eV off, or 0.43 without Cr on BN, which was 2.2 eV too low. Three more were stopped unfinished.", "properties": {"electron barrier": {"bar": "missed, with an error in a change of substrate of 0.63 eV, against a bar of 0.40 and 1.31 for predicting no change", "least_change_taken_as_resolved": "0.65 eV"}, "hole barrier": {"bar": "missed, with an error in a change of substrate of 0.80 eV, against a bar of 0.40 and 1.71 for predicting no change", "least_change_taken_as_resolved": "0.8 eV"}}, "failed": {"a barrier's change between two metals on one substrate": "an error of 0.44 eV, against a bar of 0.40 and 0.38 for predicting no change", "work of separation": "an error in a change of 1.04 J/m², against a bar of 0.45 and 0.54 for predicting no change"}}, "known_limit": "Against measurements of liquid metals on crystals with a gap, this method's works of separation did worse than predicting no change. They are those of ideal, clean faces, and can be many times the measured ones, above all on diamond, SiC and nitrides. Our DFT code often warns that a k-mesh, which is shifted off Γ, lacks the crystal's symmetry. For 107 bulk crystals with that warning, the HSE06 gaps were within 0.1 eV of VASP's. Its effect on the slabs is untested.", "warnings": ["Nothing tests how far the two crystals would react in time, or whether this interface could be grown. Other faces, endings or oxygen contents can give very different values."], "substrate": {"formula": "MoS2", "space_group": "R3m", "lattice_lengths_A": [3.178, 3.178, 18.608], "face": "(0001)", "cells_in_the_ending": 1, "outer_planes_before_relaxing": "S, Mo at 1.6 Å", "on_the_relaxed_bare_face": "each element's outermost atom lies at a depth of 0.0 Å for S and 1.6 Å for Mo", "hse06_gap_eV": 1.41, "r2scan_rvv10_gap_without_spin_orbit_coupling_eV": 1.02, "spin_orbit_coupling_included": true, "bare_ionisation_energy_eV": 5.74, "bare_electron_affinity_eV": 4.33}, "film": {"formula": "TaN", "space_group": "P-6m2", "lattice_lengths_A": [2.931, 2.931, 2.881], "face": "(10-11)", "cells_in_the_ending": 1, "outer_planes_before_relaxing": "Ta, N at 0.3 Å, Ta at 1.9 Å, N at 2.2 Å", "on_the_relaxed_bare_face": "each element's outermost atom lies at a depth of 0.0 Å for Ta and 0.3 Å for N", "note": "The lattice lengths are the unstrained crystal's, and the bare levels the strained film's.", "bare_work_function_eV": 4.17}, "fit": "6 cells of TaN(10-11) on 8 of MoS₂(0001), with [1-543] along [41-50], in 70.0 Å² and 180 atoms; the film is strained by +3.1% and +0.5% in the plane and −0.7% along its normal", "values": {"electron_barrier_eV": 0.65, "hole_barrier_eV": 0.76, "work_of_separation_J_per_m2": 1.96, "shortest_distance_across_A": 2.39, "interface_dipole_eV": -0.81}, "standard_errors": {}, "definitions": {"electron_barrier_eV": "The substrate's conduction edge less the Fermi level.", "hole_barrier_eV": "The Fermi level less the substrate's valence edge.", "work_of_separation_J_per_m2": "The energy to part the interface into two relaxed slabs, with the film still strained.", "shortest_distance_across_A": "The shortest distance between an atom of the substrate and one of the film.", "interface_dipole_eV": "How far joining raises the film's levels against the substrate's, from where a common vacuum level puts them."}, "search": ["the learned potential PET-MAD, with D3's dispersion, relaxed 32 placings, and has a work of separation of 2.01 J/m² for this one", "MoS₂ ends, before relaxing and in one cell of its face, in S, Mo at 1.6 Å", "TaN ends, before relaxing and in one cell of its face, in Ta, N at 0.3 Å, Ta at 1.9 Å, N at 2.2 Å"], "other_endings": [], "bonding": "shortest distance across 2.39 Å (Ta–S, the film's atom first); contacts within 1.17 times their covalent radii and 0.7 Å of both atoms' shortest: Ta–S 20.0 per nm² at 2.39–3.18 Å", "structure": {"cell_A": [[-1.589, 8.256, 0.0], [-7.944, -2.752, 0.0], [0.0, 0.0, 50.4]], "symbols": "S Mo S S Mo S S Mo S S Mo S S Mo S S Mo S S Mo S S Mo S S Mo S S Mo S S Mo S S Mo S S Mo S S Mo S S Mo S S Mo S S Mo S S Mo S S Mo S S Mo S S Mo S S Mo S S Mo S S Mo S S Mo S S Mo S S Mo S S Mo S S Mo S S Mo S S Mo S S Mo S N Ta N Ta N Ta N Ta N Ta N Ta N Ta N Ta N Ta N Ta N Ta N Ta N Ta N Ta N Ta N Ta N Ta N Ta N Ta N Ta N Ta N Ta N Ta N Ta N Ta N Ta N Ta N Ta N Ta N Ta N Ta N Ta N Ta N Ta N Ta N Ta N Ta N Ta N Ta N Ta N Ta N Ta", "substrate_atoms": 96, "positions_from_the_learned_potential_A": [[-4.77, 0.93, 7.58], [-4.77, 2.76, 9.13], [-4.77, 0.93, 10.69], [-6.36, -0.0, 13.72], [-6.36, 1.83, 15.28], [-6.36, 0.0, 16.83], [-6.36, 1.83, 19.93], [-4.77, 0.92, 21.48], [-6.36, 1.83, 23.04], [-4.79, 0.89, 25.98], [-4.82, 2.74, 27.53], [-4.78, 0.96, 29.07], [-6.36, 3.68, 7.58], [-6.36, 5.51, 9.13], [-6.36, 3.68, 10.69], [-7.94, 2.75, 13.72], [-7.94, 4.59, 15.28], [-7.94, 2.75, 16.83], [-7.94, 4.59, 19.93], [-6.36, 3.67, 21.48], [-7.94, 4.59, 23.04], [-6.4, 3.66, 25.97], [-6.4, 5.48, 27.54], [-6.34, 3.71, 29.11], [-1.59, 0.93, 7.58], [-1.59, 2.76, 9.13], [-1.59, 0.93, 10.69], [-3.18, -0.0, 13.72], [-3.18, 1.83, 15.28], [-3.18, 0.0, 16.83], [-3.18, 1.83, 19.93], [-1.59, 0.92, 21.48], [-3.18, 1.83, 23.04], [-1.54, 0.93, 26.09], [-1.55, 2.73, 27.66], [-1.62, 0.77, 29.3], [-3.18, 3.68, 7.58], [-3.18, 5.51, 9.13], [-3.18, 3.68, 10.69], [-4.77, 2.75, 13.72], [-4.77, 4.59, 15.28], [-4.77, 2.75, 16.83], [-4.77, 4.59, 19.93], [-3.18, 3.67, 21.48], [-4.77, 4.59, 23.04], [-3.12, 3.65, 26.06], [-3.16, 5.51, 27.58], [-3.25, 3.62, 29.15], [-4.77, 6.43, 7.58], [-3.18, 0.01, 9.13], [-4.77, 6.43, 10.69], [-6.36, 5.5, 13.72], [-4.77, -0.92, 15.28], [-6.36, 5.5, 16.83], [-4.77, -0.92, 19.93], [-4.77, 6.42, 21.48], [-4.77, -0.92, 23.04], [-4.75, 6.4, 26.0], [-3.2, -0.01, 27.55], [-4.82, 6.41, 29.07], [-6.36, -1.83, 7.58], [-6.36, 0.01, 9.13], [-6.36, -1.82, 10.69], [-0.0, 0.0, 13.72], [-7.94, -0.92, 15.28], [-7.94, -2.75, 16.83], [-7.94, -0.92, 19.93], [-6.36, -1.83, 21.48], [-7.94, -0.92, 23.04], [-6.4, -1.83, 26.03], [-6.36, -0.01, 27.6], [-6.26, -1.77, 29.25], [-7.95, 0.93, 7.58], [-7.95, 2.76, 9.13], [-7.95, 0.93, 10.69], [-1.59, 2.75, 13.72], [-1.59, 4.59, 15.28], [-1.59, 2.75, 16.83], [-1.59, 4.59, 19.93], [-7.94, 0.92, 21.48], [-1.59, 4.59, 23.04], [-7.96, 0.91, 26.07], [-7.92, 2.76, 27.59], [-7.86, 0.96, 29.32], [-1.59, 6.43, 7.58], [-0.0, 0.01, 9.13], [-1.59, 6.43, 10.69], [-3.18, 5.5, 13.72], [-3.18, 7.34, 15.28], [-3.18, 5.5, 16.83], [-3.18, 7.34, 19.93], [-1.59, 6.42, 21.48], [-3.18, 7.34, 23.04], [-1.57, 6.45, 26.07], [-9.49, 5.5, 27.64], [-1.56, 6.35, 29.33], [-3.8, 2.37, 42.82], [-5.87, 2.59, 42.57], [-5.42, 1.04, 41.02], [-3.67, 2.48, 40.72], [-5.01, 3.29, 39.12], [-5.37, 1.08, 38.83], [-6.7, 1.89, 37.26], [-4.95, 3.33, 36.94], [-4.43, 1.85, 35.39], [-6.65, 1.92, 35.06], [-4.0, 4.13, 33.54], [-4.38, 1.88, 33.16], [-5.68, 2.69, 31.68], [-7.92, 2.77, 31.23], [-7.77, 1.0, 42.82], [-1.9, 3.96, 42.57], [-1.44, 2.41, 41.02], [-7.64, 1.11, 40.72], [-1.04, 4.66, 39.12], [-1.4, 2.46, 38.83], [-2.73, 3.26, 37.26], [-0.98, 4.71, 36.94], [-8.39, 0.48, 35.39], [-2.68, 3.31, 35.07], [-7.96, 2.74, 33.47], [-8.34, 0.53, 33.16], [-1.71, 4.12, 31.72], [-3.96, 4.15, 31.38], [-1.95, 0.08, 42.82], [-4.02, 0.29, 42.57], [-5.15, 7.0, 41.02], [-1.82, 0.19, 40.72], [-3.16, 0.99, 39.12], [-3.51, -1.21, 38.83], [-4.85, -0.4, 37.26], [-3.1, 1.04, 36.94], [-2.57, -0.43, 35.39], [-4.8, -0.37, 35.06], [-2.14, 1.83, 33.52], [-2.52, -0.4, 33.15], [-3.82, 0.42, 31.69], [-6.06, 0.43, 31.24], [-5.92, -1.29, 42.82], [-7.99, -1.08, 42.57], [-9.12, 5.62, 41.02], [-5.79, -1.18, 40.72], [-7.13, -0.38, 39.12], [-7.49, -2.59, 38.83], [-0.87, 0.97, 37.26], [-7.07, -0.34, 36.94], [-6.54, -1.81, 35.39], [-0.82, 1.01, 35.06], [-6.12, 0.44, 33.48], [-6.5, -1.78, 33.15], [-7.8, -0.93, 31.69], [-2.12, 1.93, 31.35], [-1.68, 6.04, 42.82], [-3.75, 6.25, 42.57], [-3.3, 4.71, 41.02], [-1.55, 6.15, 40.72], [-2.89, 6.96, 39.12], [-3.25, 4.75, 38.83], [-4.58, 5.56, 37.26], [-2.84, 7.0, 36.94], [-2.3, 5.53, 35.39], [-4.53, 5.6, 35.07], [-1.87, 7.8, 33.48], [-2.25, 5.58, 33.16], [-3.56, 6.4, 31.7], [-5.79, 6.41, 31.32], [-5.65, 4.67, 42.82], [-7.73, 4.88, 42.57], [-7.27, 3.33, 41.02], [-5.53, 4.78, 40.72], [-6.86, 5.58, 39.12], [-7.22, 3.37, 38.83], [-8.55, 4.18, 37.26], [-6.81, 5.63, 36.94], [-6.28, 4.14, 35.39], [-8.5, 4.22, 35.06], [-5.85, 6.41, 33.51], [-6.24, 4.17, 33.16], [-7.54, 4.99, 31.68], [-1.84, 7.88, 31.26]], "relaxed_positions_A": [[-4.77, 0.93, 7.58], [-4.77, 2.76, 9.13], [-4.77, 0.93, 10.69], [-6.36, 0.0, 13.72], [-6.36, 1.83, 15.28], [-6.36, 0.0, 16.83], [-6.36, 1.83, 19.93], [-4.77, 0.92, 21.48], [-6.36, 1.83, 23.04], [-4.77, 0.91, 26.06], [-4.78, 2.78, 27.61], [-4.83, 0.91, 29.09], [-6.36, 3.68, 7.58], [-6.36, 5.51, 9.13], [-6.36, 3.68, 10.69], [-7.94, 2.75, 13.72], [-7.94, 4.59, 15.28], [-7.94, 2.75, 16.83], [-7.94, 4.59, 19.93], [-6.36, 3.67, 21.48], [-7.94, 4.59, 23.04], [-6.37, 3.65, 26.04], [-6.4, 5.51, 27.6], [-6.34, 3.72, 29.18], [-1.59, 0.93, 7.58], [-1.59, 2.76, 9.13], [-1.59, 0.93, 10.69], [-3.18, 0.0, 13.72], [-3.18, 1.83, 15.28], [-3.18, 0.0, 16.83], [-3.18, 1.83, 19.93], [-1.59, 0.92, 21.48], [-3.18, 1.83, 23.04], [-1.49, 0.94, 26.2], [-1.57, 2.74, 27.8], [-1.61, 0.74, 29.41], [-3.18, 3.68, 7.58], [-3.18, 5.51, 9.13], [-3.18, 3.68, 10.69], [-4.77, 2.75, 13.72], [-4.77, 4.59, 15.28], [-4.77, 2.75, 16.83], [-4.77, 4.59, 19.93], [-3.18, 3.67, 21.48], [-4.77, 4.59, 23.04], [-3.09, 3.64, 26.14], [-3.12, 5.48, 27.65], [-3.26, 3.6, 29.29], [-4.77, 6.43, 7.58], [-3.18, 0.01, 9.13], [-4.77, 6.43, 10.69], [-6.36, 5.5, 13.72], [-4.77, -0.92, 15.28], [-6.36, 5.5, 16.83], [-4.77, -0.92, 19.93], [-4.77, 6.42, 21.48], [-4.77, -0.92, 23.04], [-4.72, 6.4, 26.09], [-3.16, -0.01, 27.62], [-4.8, 6.37, 29.15], [-6.36, -1.83, 7.58], [-6.36, 0.01, 9.13], [-6.36, -1.82, 10.69], [0.0, 0.0, 13.72], [-7.94, -0.92, 15.28], [-7.94, -2.75, 16.83], [-7.94, -0.92, 19.93], [-6.36, -1.83, 21.48], [-7.94, -0.92, 23.04], [-6.34, -1.86, 25.98], [-6.35, -0.13, 27.58], [-6.17, -1.72, 29.38], [-7.95, 0.93, 7.58], [-7.95, 2.76, 9.13], [-7.95, 0.93, 10.69], [-1.59, 2.75, 13.72], [-1.59, 4.59, 15.28], [-1.59, 2.75, 16.83], [-1.59, 4.59, 19.93], [-7.94, 0.92, 21.48], [-1.59, 4.59, 23.04], [-7.97, 0.9, 26.17], [-7.92, 2.78, 27.65], [-7.82, 0.98, 29.43], [-1.59, 6.43, 7.58], [-0.0, 0.01, 9.13], [-1.59, 6.43, 10.69], [-3.18, 5.5, 13.72], [-3.18, 7.34, 15.28], [-3.18, 5.5, 16.83], [-3.18, 7.34, 19.93], [-1.59, 6.42, 21.48], [-3.18, 7.34, 23.04], [-1.56, 6.46, 26.14], [-9.35, 5.55, 27.67], [-1.56, 6.4, 29.37], [-3.81, 2.4, 42.92], [-5.88, 2.61, 42.67], [-5.43, 1.06, 41.12], [-3.68, 2.5, 40.82], [-5.02, 3.31, 39.21], [-5.38, 1.1, 38.93], [-6.71, 1.91, 37.36], [-4.97, 3.35, 37.04], [-4.45, 1.87, 35.47], [-6.68, 1.94, 35.16], [-4.03, 4.14, 33.62], [-4.41, 1.88, 33.28], [-5.72, 2.7, 31.8], [-7.94, 2.78, 31.31], [-7.79, 1.02, 42.92], [-1.91, 3.98, 42.67], [-1.46, 2.43, 41.12], [-7.66, 1.13, 40.82], [-1.05, 4.68, 39.21], [-1.41, 2.48, 38.93], [-2.74, 3.28, 37.36], [-0.99, 4.73, 37.04], [-8.42, 0.5, 35.46], [-2.7, 3.32, 35.17], [-8.0, 2.75, 33.54], [-8.37, 0.54, 33.25], [-1.75, 4.12, 31.81], [-4.02, 4.17, 31.49], [-1.96, 0.1, 42.92], [-4.03, 0.31, 42.67], [-5.16, 7.02, 41.12], [-1.83, 0.21, 40.82], [-3.17, 1.02, 39.21], [-3.53, -1.19, 38.93], [-4.86, -0.38, 37.36], [-3.11, 1.06, 37.04], [-2.59, -0.42, 35.47], [-4.82, -0.35, 35.16], [-2.17, 1.84, 33.58], [-2.55, -0.39, 33.26], [-3.85, 0.45, 31.79], [-6.07, 0.46, 31.33], [-5.93, -1.27, 42.92], [-8.0, -1.06, 42.67], [-9.14, 5.64, 41.12], [-5.8, -1.16, 40.82], [-7.14, -0.36, 39.21], [-7.5, -2.57, 38.93], [-0.89, 0.99, 37.36], [-7.08, -0.31, 37.04], [-6.57, -1.8, 35.47], [-0.85, 1.02, 35.16], [-6.15, 0.45, 33.55], [-6.53, -1.76, 33.26], [-7.85, -0.94, 31.8], [-2.19, 1.95, 31.42], [-1.7, 6.06, 42.92], [-3.77, 6.27, 42.67], [-3.31, 4.73, 41.12], [-1.57, 6.17, 40.82], [-2.9, 6.98, 39.21], [-3.26, 4.77, 38.93], [-4.59, 5.58, 37.36], [-2.85, 7.02, 37.04], [-2.33, 5.54, 35.47], [-4.56, 5.62, 35.17], [-1.91, 7.8, 33.56], [-2.28, 5.59, 33.26], [-3.59, 6.42, 31.8], [-5.81, 6.4, 31.4], [-5.67, 4.69, 42.92], [-7.74, 4.9, 42.67], [-7.28, 3.35, 41.12], [-5.54, 4.8, 40.82], [-6.88, 5.6, 39.21], [-7.23, 3.39, 38.93], [-8.57, 4.2, 37.36], [-6.82, 5.65, 37.04], [-6.31, 4.16, 35.47], [-8.53, 4.23, 35.16], [-5.89, 6.42, 33.58], [-6.28, 4.18, 33.27], [-7.59, 4.99, 31.79], [-1.87, 7.88, 31.36]], "largest_force_eV_per_A": 0.065}, "run_times": ["structure search with the learned potential PET-MAD and D3 (180 atoms): 250 s on 16 vCPUs (AMD EPYC).", "r²SCAN+rVV10 potentials and edges of a bulk crystal in our DFT code (3 atoms): 9 s on 16 vCPUs (AMD EPYC).", "HSE06 band edges of a bulk crystal in our DFT code (3 atoms): 17 s on 16 vCPUs (AMD EPYC).", "r²SCAN+rVV10 relaxation of a slab in our DFT code, 3 runs (84 to 180 atoms): 36 to 1,026 s each on 16 vCPUs (Intel Xeon).", "r²SCAN+rVV10 single point of a slab in our DFT code (180 atoms): 309 s on 60 vCPUs (Intel Xeon).", "r²SCAN+rVV10 single point of a slab in our DFT code, 2 runs (84 to 96 atoms): 98 to 147 s each on 16 vCPUs (Intel Xeon)."]}